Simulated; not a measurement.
{"series": "On the fivefold site of the (01-12) face of a trifluoride of corner-sharing octahedra, a metal atom takes 2 py", "what_changes": "the compound", "about": "These values are gathered from the members' own records, and the series may have further members that aren't given here. A pair of members is compared in the methods that have both. The methods disagree on it if two put it in opposite orders, each by more than any stated margin, and it's otherwise too close to tell if one is within that margin. Signs are counted likewise. A percentage is null where the mean size is within the margin. Agreement between methods doesn't show that they're right.", "quantities": [{"quantity": "the energy to take up the last ligand, in eV", "methods_and_checks": ["A model of a step in thermal atomic layer etching. Materials and reagents are varied systematically, so this pair needn't be a known or workable etch. Each value is the energy of its equation's right side less the left, so a large positive one is a very unfavourable step. What isn't in square brackets is a gas. Each gas is the one written molecule, though some would condense or form dimers, as those of Al and Ga do strongly. Plane-wave PAW DFT, with no zero-point terms. Learned potentials proposed the structures, r²SCAN+rVV10 converged them, and any other method is a single point on those. RPBE has no dispersion term, so can put a state that dispersion binds, as it does a large adsorbed molecule, far too high. This sort of step hasn't been checked against measurements on surfaces. With two or more ligands on the atom, one search alone can miss a far lower form. "], "members": [{"member": "AlF₃", "note": "[Al with 1 py] + pyridine → [Al with 2 py]. In r²SCAN+rVV10 the last py's uptake costs energy. Only forms that hold it on this Al atom were counted, so that state may be a forced one, whose energy includes the cost of opening the site, or a lower form was missed. The bonds that tie the atom to the surface fall from 5 to 4. py is pyridine. By a learned potential, the surface with 2 py on its Al atom is metastable by about 2.7 eV.", "r²SCAN+rVV10": 0.77, "HSE06-D3(BJ)": 0.79, "rev-vdW-DF2": 0.68, "RPBE": 1.36, "ωB97M-V": 0.75}, {"member": "GaF₃", "note": "[Ga with 1 py] + pyridine → [Ga with 2 py]. In r²SCAN+rVV10 the last py's uptake costs energy. Only forms that hold it on this Ga atom were counted, so that state may be a forced one, whose energy includes the cost of opening the site, or a lower form was missed. The bonds that tie the atom to the surface fall from 5 to 4. py is pyridine. By a learned potential, the surface with 2 py on its Ga atom is metastable by about 2.3 eV.", "r²SCAN+rVV10": 0.23, "HSE06-D3(BJ)": 0.22, "rev-vdW-DF2": 0.11, "RPBE": 0.68, "ωB97M-V": 0.21}], "agreement": {"margin": 0.03, "all methods but RPBE": {"on_each_member's_sign": {"agree": 2, "disagree": 0}, "on_each_pair's_order": {"agree": 1, "disagree": 0}}, "all methods": {"on_each_member's_sign": {"agree": 2, "disagree": 0}, "on_each_pair's_order": {"agree": 1, "disagree": 0}}, "HSE06-D3(BJ) against r²SCAN+rVV10": {"on_each_member's_sign": {"agree": 2, "disagree": 0}, "on_each_pair's_order": {"agree": 1, "disagree": 0}, "mean_difference": 0.005, "mean_absolute_difference_as_percent_of_the_mean_size": 3.0, "mean_absolute_difference_in_changes_between_members_as_percent_of_their_mean_size": 5.6}, "rev-vdW-DF2 against r²SCAN+rVV10": {"on_each_member's_sign": {"agree": 2, "disagree": 0}, "on_each_pair's_order": {"agree": 1, "disagree": 0}, "mean_difference": -0.105, "mean_absolute_difference_as_percent_of_the_mean_size": 21.0, "mean_absolute_difference_in_changes_between_members_as_percent_of_their_mean_size": 5.6}, "ωB97M-V against r²SCAN+rVV10": {"on_each_member's_sign": {"agree": 2, "disagree": 0}, "on_each_pair's_order": {"agree": 1, "disagree": 0}, "mean_difference": -0.02, "mean_absolute_difference_as_percent_of_the_mean_size": 4.0, "mean_absolute_difference_in_changes_between_members_as_percent_of_their_mean_size": 0.0}, "RPBE against r²SCAN+rVV10": {"on_each_member's_sign": {"agree": 2, "disagree": 0}, "on_each_pair's_order": {"agree": 1, "disagree": 0}, "mean_difference": 0.52, "mean_absolute_difference_as_percent_of_the_mean_size": 104.0, "mean_absolute_difference_in_changes_between_members_as_percent_of_their_mean_size": 25.9}}}, {"quantity": "the energy for the atom to leave with its ligands, in eV", "methods_and_checks": ["A model of a step in thermal atomic layer etching. Materials and reagents are varied systematically, so this pair needn't be a known or workable etch. Each value is the energy of its equation's right side less the left, so a large positive one is a very unfavourable step. What isn't in square brackets is a gas. Each gas is the one written molecule, though some would condense or form dimers, as those of Al and Ga do strongly. Plane-wave PAW DFT, with no zero-point terms. Learned potentials proposed the structures, r²SCAN+rVV10 converged them, and any other method is a single point on those. RPBE has no dispersion term, so can put a state that dispersion binds, as it does a large adsorbed molecule, far too high. This sort of step hasn't been checked against measurements on surfaces. With two or more ligands on the atom, one search alone can miss a far lower form. "], "members": [{"member": "AlF₃", "note": "[Al with 2 py] → [vacancy] + AlF₃(py)₂. In r²SCAN+rVV10 the last py's uptake costs energy. Only forms that hold it on this Al atom were counted, so that state may be a forced one, whose energy includes the cost of opening the site, or a lower form was missed. The bonds that tie the atom to the surface fall from 5 to 4. By a learned potential, the surface with 2 py on its Al atom is metastable by about 2.7 eV. In r²SCAN+rVV10 the vacancy can heal by 0.7 eV.", "r²SCAN+rVV10": 4.29, "HSE06-D3(BJ)": 3.85, "rev-vdW-DF2": 3.49, "RPBE": 0.99, "ωB97M-V": 4.16}, {"member": "GaF₃", "note": "[Ga with 2 py] → [vacancy] + GaF₃(py)₂. In r²SCAN+rVV10 the last py's uptake costs energy. Only forms that hold it on this Ga atom were counted, so that state may be a forced one, whose energy includes the cost of opening the site, or a lower form was missed. The bonds that tie the atom to the surface fall from 5 to 4. By a learned potential, the surface with 2 py on its Ga atom is metastable by about 2.3 eV. In r²SCAN+rVV10 the vacancy can heal by 1.1 eV.", "r²SCAN+rVV10": 4.02, "HSE06-D3(BJ)": 3.56, "rev-vdW-DF2": 3.19, "RPBE": 0.9, "ωB97M-V": 3.92}], "agreement": {"margin": 0.03, "all methods but RPBE": {"on_each_member's_sign": {"agree": 2, "disagree": 0}, "on_each_pair's_order": {"agree": 1, "disagree": 0}}, "all methods": {"on_each_member's_sign": {"agree": 2, "disagree": 0}, "on_each_pair's_order": {"agree": 1, "disagree": 0}}, "HSE06-D3(BJ) against r²SCAN+rVV10": {"on_each_member's_sign": {"agree": 2, "disagree": 0}, "on_each_pair's_order": {"agree": 1, "disagree": 0}, "mean_difference": -0.45, "mean_absolute_difference_as_percent_of_the_mean_size": 10.8, "mean_absolute_difference_in_changes_between_members_as_percent_of_their_mean_size": 7.4}, "rev-vdW-DF2 against r²SCAN+rVV10": {"on_each_member's_sign": {"agree": 2, "disagree": 0}, "on_each_pair's_order": {"agree": 1, "disagree": 0}, "mean_difference": -0.815, "mean_absolute_difference_as_percent_of_the_mean_size": 19.6, "mean_absolute_difference_in_changes_between_members_as_percent_of_their_mean_size": 11.1}, "ωB97M-V against r²SCAN+rVV10": {"on_each_member's_sign": {"agree": 2, "disagree": 0}, "on_each_pair's_order": {"agree": 1, "disagree": 0}, "mean_difference": -0.115, "mean_absolute_difference_as_percent_of_the_mean_size": 2.8, "mean_absolute_difference_in_changes_between_members_as_percent_of_their_mean_size": 11.1}, "RPBE against r²SCAN+rVV10": {"on_each_member's_sign": {"agree": 2, "disagree": 0}, "on_each_pair's_order": {"agree": 1, "disagree": 0}, "mean_difference": -3.21, "mean_absolute_difference_as_percent_of_the_mean_size": 77.3, "mean_absolute_difference_in_changes_between_members_as_percent_of_their_mean_size": 66.7}}}, {"quantity": "the energy of the whole removal from this site, in eV", "methods_and_checks": ["A model of a step in thermal atomic layer etching. Materials and reagents are varied systematically, so this pair needn't be a known or workable etch. Each value is the energy of its equation's right side less the left, so a large positive one is a very unfavourable step. What isn't in square brackets is a gas. Each gas is the one written molecule, though some would condense or form dimers, as those of Al and Ga do strongly. Plane-wave PAW DFT, with no zero-point terms. Learned potentials proposed the structures, r²SCAN+rVV10 converged them, and any other method is a single point on those. RPBE has no dispersion term, so can put a state that dispersion binds, as it does a large adsorbed molecule, far too high. This sort of step hasn't been checked against measurements on surfaces. With two or more ligands on the atom, one search alone can miss a far lower form. "], "members": [{"member": "AlF₃", "note": "[surface] + 2 pyridine → [vacancy] + AlF₃(py)₂. In r²SCAN+rVV10 the vacancy can heal by 0.7 eV.", "r²SCAN+rVV10": 2.79, "HSE06-D3(BJ)": 2.5, "rev-vdW-DF2": 2.16, "RPBE": 1.3, "ωB97M-V": 2.69}, {"member": "GaF₃", "note": "[surface] + 2 pyridine → [vacancy] + GaF₃(py)₂. In r²SCAN+rVV10 the vacancy can heal by 1.1 eV.", "r²SCAN+rVV10": 1.96, "HSE06-D3(BJ)": 1.65, "rev-vdW-DF2": 1.28, "RPBE": 0.55, "ωB97M-V": 1.88}], "agreement": {"margin": 0.03, "all methods but RPBE": {"on_each_member's_sign": {"agree": 2, "disagree": 0}, "on_each_pair's_order": {"agree": 1, "disagree": 0}}, "all methods": {"on_each_member's_sign": {"agree": 2, "disagree": 0}, "on_each_pair's_order": {"agree": 1, "disagree": 0}}, "HSE06-D3(BJ) against r²SCAN+rVV10": {"on_each_member's_sign": {"agree": 2, "disagree": 0}, "on_each_pair's_order": {"agree": 1, "disagree": 0}, "mean_difference": -0.3, "mean_absolute_difference_as_percent_of_the_mean_size": 12.6, "mean_absolute_difference_in_changes_between_members_as_percent_of_their_mean_size": 2.4}, "rev-vdW-DF2 against r²SCAN+rVV10": {"on_each_member's_sign": {"agree": 2, "disagree": 0}, "on_each_pair's_order": {"agree": 1, "disagree": 0}, "mean_difference": -0.655, "mean_absolute_difference_as_percent_of_the_mean_size": 27.6, "mean_absolute_difference_in_changes_between_members_as_percent_of_their_mean_size": 6.0}, "ωB97M-V against r²SCAN+rVV10": {"on_each_member's_sign": {"agree": 2, "disagree": 0}, "on_each_pair's_order": {"agree": 1, "disagree": 0}, "mean_difference": -0.09, "mean_absolute_difference_as_percent_of_the_mean_size": 3.8, "mean_absolute_difference_in_changes_between_members_as_percent_of_their_mean_size": 2.4}, "RPBE against r²SCAN+rVV10": {"on_each_member's_sign": {"agree": 2, "disagree": 0}, "on_each_pair's_order": {"agree": 1, "disagree": 0}, "mean_difference": -1.45, "mean_absolute_difference_as_percent_of_the_mean_size": 61.1, "mean_absolute_difference_in_changes_between_members_as_percent_of_their_mean_size": 9.6}}}, {"quantity": "the energy of the whole removal from the bulk crystal, in eV", "methods_and_checks": ["A model of a step in thermal atomic layer etching. Materials and reagents are varied systematically, so this pair needn't be a known or workable etch. Each value is the energy of its equation's right side less the left, so a large positive one is a very unfavourable step. What isn't in square brackets is a gas. Each gas is the one written molecule, though some would condense or form dimers, as those of Al and Ga do strongly. Plane-wave PAW DFT, with no zero-point terms. Learned potentials proposed the structures, r²SCAN+rVV10 converged them, and any other method is a single point on those. RPBE has no dispersion term, so can put a state that dispersion binds, as it does a large adsorbed molecule, far too high. This sort of step hasn't been checked against measurements on surfaces. With two or more ligands on the atom, one search alone can miss a far lower form. "], "members": [{"member": "AlF₃", "note": "[Al's share of the crystal] + 2 pyridine → AlF₃(py)₂.", "r²SCAN+rVV10": 0.53, "HSE06-D3(BJ)": 0.4, "rev-vdW-DF2": 0.23, "RPBE": -0.12, "ωB97M-V": 0.48}, {"member": "GaF₃", "note": "[Ga's share of the crystal] + 2 pyridine → GaF₃(py)₂.", "r²SCAN+rVV10": 0.13, "HSE06-D3(BJ)": -0.05, "rev-vdW-DF2": -0.24, "RPBE": -0.59, "ωB97M-V": 0.09}], "agreement": {"margin": 0.03, "all methods but RPBE": {"on_each_member's_sign": {"agree": 1, "disagree": 1}, "on_each_pair's_order": {"agree": 1, "disagree": 0}}, "all methods": {"on_each_member's_sign": {"agree": 0, "disagree": 2}, "on_each_pair's_order": {"agree": 1, "disagree": 0}}, "HSE06-D3(BJ) against r²SCAN+rVV10": {"on_each_member's_sign": {"agree": 1, "disagree": 1}, "on_each_pair's_order": {"agree": 1, "disagree": 0}, "mean_difference": -0.155, "mean_absolute_difference_as_percent_of_the_mean_size": 47.0, "mean_absolute_difference_in_changes_between_members_as_percent_of_their_mean_size": 12.5}, "rev-vdW-DF2 against r²SCAN+rVV10": {"on_each_member's_sign": {"agree": 1, "disagree": 1}, "on_each_pair's_order": {"agree": 1, "disagree": 0}, "mean_difference": -0.335, "mean_absolute_difference_as_percent_of_the_mean_size": 101.5, "mean_absolute_difference_in_changes_between_members_as_percent_of_their_mean_size": 17.5}, "ωB97M-V against r²SCAN+rVV10": {"on_each_member's_sign": {"agree": 2, "disagree": 0}, "on_each_pair's_order": {"agree": 1, "disagree": 0}, "mean_difference": -0.045, "mean_absolute_difference_as_percent_of_the_mean_size": 13.6, "mean_absolute_difference_in_changes_between_members_as_percent_of_their_mean_size": 2.5}, "RPBE against r²SCAN+rVV10": {"on_each_member's_sign": {"agree": 0, "disagree": 2}, "on_each_pair's_order": {"agree": 1, "disagree": 0}, "mean_difference": -0.685, "mean_absolute_difference_as_percent_of_the_mean_size": 207.6, "mean_absolute_difference_in_changes_between_members_as_percent_of_their_mean_size": 17.5}}}]}